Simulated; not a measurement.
{"property": "nucleation of a metal on a surface: a small cluster, flat against heaped", "metal": "Ru", "atoms": 5, "substrate": "graphene", "series": ["Ru clusters on graphene, by the number of atoms", "Clusters of 5 atoms on graphene, by the metal", "Clusters of 5 Ru atoms, by the substrate"], "slab": "It's one free-standing layer. Its cell has 50 atoms.", "method": "Plane-wave PAW DFT, with a dipole correction, a 4×4 k-mesh and 0.05 eV of Gaussian smearing, from which the energies are extrapolated to none. r²SCAN+rVV10 (cutoff 450 eV) chose the structures. PBEsol (420 eV) and rev-vdW-DF2 (420 eV) relaxed those again wherever they give a value, with no wider search. Each of these has its own lattice constant. In the DFT code each final energy had a search for lower electronic states with collinear spins, which doesn't try every magnetic order. There is no spin–orbit, zero-point or thermal term, and no vibrations were calculated. The free atom is in each method's lowest state, which needn't be the real atom's.", "search": "The learned potentials PET-MAD-S v1.6.0 and PET-OMat-S v1.0.0 (with D3) and a third one relaxed 510 random, grown and altered starts, and any that split or came within 4.3 Å of its periodic image was dropped. r²SCAN+rVV10 at 450 eV on a 2×2 k-mesh shifted off Γ began to relax 22 of their low structures, and went on with 7, of which 3 had the full settings. A potential also chose some of the relaxations' steps, but every structure here ends on DFT's own forces (at most 0.06 eV/Å, or 0.08 in the other relaxed methods).", "definitions": "A cluster is heaped if an atom sits on top of others, or stands over 1.2 Å above one and clearly further from the slab, so an upright one counts. Any other is called flat, and can be tilted, puckered or even three-dimensional. Either may be a saddle. One under which a bond of the slab has parted counts apart, as reacted. Reactions, alloying and defects weren't searched for. But for their difference, the energies are of the lower of flat and heaped, and a positive binding is a gain.", "known_errors": "This method missed our own marks against measurements. In r²SCAN+rVV10, dimers' binding on metals had a median error of 47% (0.09 eV; always guessing the measured median gives 34%), too strong in 6 of 14, with the right sign in 10 of 11 changes over 0.1 eV. Lone atoms' binding, nearly all on metals, had a median error of 26% (0.53 eV; always guessing the measured median gives 15%), too strong in 21 of 26, with the right sign in 48 of 62 changes over 0.1 eV. Whether the flat cluster of six is the lower gave the observed wetting in 50 of 59 pairs, and wrongly said 'wets' in 9 and 'does not wet' in 0, while guessing that metals alone are wetted gets 50. No nitride, silica or passivated face was among these. A search of twice the effort from another seed, on 25 random pairs of this sort, ended over 0.1 eV lower for 8 of 129 structures and as much higher for 1 (by at most 1.2 eV, or 11% of that one's binding against free atoms). It found 6 forms that the first hadn't, and missed 3. With a denser mesh (and a metal one layer thicker) or a wider sheet, the binding per atom of 12 clusters of four against free atoms moved by at most 0.09 eV (2%). Heaped less flat moved by at most 0.11 eV (10% of its mean size), but for one case whose new search missed the lowest heap, by 2.0 eV.", "doubts": ["Some of these results are doubtful; see the notes after them."], "energies_eV": {"heaped less flat, for the whole cluster (positive if flat is lower)": {"r²SCAN+rVV10": -1.43, "PBEsol": -1.56, "rev-vdW-DF2": -1.55}, "binding per atom, against lone adatoms": {"r²SCAN+rVV10": 2.0, "PBEsol": 2.16, "rev-vdW-DF2": 2.19}, "binding of the last atom, against a lone adatom": {"r²SCAN+rVV10": 3.07, "PBEsol": 3.65, "rev-vdW-DF2": 3.58}, "energy per atom over the bulk metal": {"r²SCAN+rVV10": 3.27, "PBEsol": 3.28, "rev-vdW-DF2": 3.14}, "binding per atom, against free atoms": {"r²SCAN+rVV10": 3.4, "PBEsol": 4.49, "rev-vdW-DF2": 4.02}, "binding against two clusters, of 3 and 2 atoms": {"r²SCAN+rVV10": 4.4, "PBEsol": 4.77, "rev-vdW-DF2": 4.61}}, "agreement_on_the_sign": {"heaped less flat, for the whole cluster (positive if flat is lower)": "all 3 methods agree", "binding per atom, against lone adatoms": "all 3 methods agree"}, "structures_in_r²SCAN+rVV10": {"surface_cell_ang": [[12.27, 0.0], [6.14, 10.63]], "flat": {"shape": "planar", "raised_atoms": 0, "distances_between_neighbours_ang": [2.28, 2.3, 2.3, 2.41, 2.43, 2.53], "each_atom's_nearest_in_the_slab_ang": ["C 2.15", "C 2.13, C 2.41", "C 2.16", "C 2.19", "C 2.13, C 2.43"], "heights_over_the_clean_slab's_highest_atom_but_H_ang": [2.1, 1.99, 2.1, 2.32, 1.99], "largest_move_of_a_slab_atom_but_H_ang": 0.36, "bader_charge_e": 0.99, "atoms'_Hirshfeld_moments_muB": [-1.0, 1.0, -1.0, 2.1, 1.0], "moment_of_the_cell_muB": 2.0, "work_function_eV": 4.27, "binding_within_the_cluster_lifted_off_and_frozen_eV": 12.97, "binding_of_that_frozen_cluster_to_the_slab_eV": 2.63, "distance_to_its_periodic_image_ang": 8.0, "atoms_from_its_middle_ang": ["Ru 0.98 -1.88 0.00", "Ru -1.07 -0.85 -0.11", "Ru 2.11 0.11 0.00", "Ru -2.21 1.27 0.22", "Ru 0.18 1.35 -0.11"], "nearest_slab_atoms_ang": ["C -1.37 -0.62 -2.21", "C -0.14 1.51 -2.21", "C 1.06 -2.02 -2.15", "C 2.29 0.11 -2.15", "C -2.60 1.51 -1.92", "C -1.39 -2.05 -2.17", "C 1.09 2.25 -2.17", "C 2.31 -2.75 -2.04", "C -2.61 0.08 -2.04", "C 3.54 -0.61 -2.04", "C -1.37 2.24 -2.05", "C -0.17 -2.76 -2.17", "C 2.32 1.54 -2.18", "C -0.14 0.09 -2.46", "C 1.07 -0.61 -2.44", "C -3.85 2.23 -1.94", "C -2.63 -2.75 -2.14", "C 1.08 3.67 -2.15", "C 3.53 -2.03 -2.04", "C -0.16 -4.17 -2.12", "C 3.54 2.24 -2.12", "C 2.30 -4.16 -2.04", "C 4.76 0.10 -2.04", "C -3.84 -0.62 -2.06"]}, "heaped": {"shape": "three-dimensional", "raised_atoms": 2, "distances_between_neighbours_ang": [2.23, 2.25, 2.35, 2.36, 2.55, 2.55, 2.65, 2.66, 3.25, 3.25], "each_atom's_nearest_in_the_slab_ang": ["C 4.06", "C 4.06", "C 2.23, C 2.53", "C 2.19, C 2.19, C 2.29, C 2.29, C 2.38, C 2.38", "C 2.23, C 2.53"], "heights_over_the_clean_slab's_highest_atom_but_H_ang": [3.87, 3.87, 2.27, 1.66, 2.27], "largest_move_of_a_slab_atom_but_H_ang": 0.14, "bader_charge_e": 0.75, "atoms'_Hirshfeld_moments_muB": [1.2, 1.2, -1.1, -0.1, -1.1], "moment_of_the_cell_muB": 0.0, "work_function_eV": 3.77, "binding_within_the_cluster_lifted_off_and_frozen_eV": 14.15, "binding_of_that_frozen_cluster_to_the_slab_eV": 2.87, "distance_to_its_periodic_image_ang": 9.6, "atoms_from_its_middle_ang": ["Ru 0.57 -1.11 1.08", "Ru 0.57 1.11 1.08", "Ru -1.16 -1.13 -0.52", "Ru 1.17 0.00 -1.13", "Ru -1.16 1.13 -0.52"], "nearest_slab_atoms_ang": ["C 0.16 0.71 -2.94", "C 0.16 -0.71 -2.94", "C -1.08 -1.42 -2.72", "C -1.08 1.42 -2.72", "C 1.39 1.43 -2.90", "C 1.39 -1.43 -2.90", "C 2.62 0.71 -2.88", "C 2.62 -0.71 -2.88", "C -2.33 0.71 -2.72", "C -2.33 -0.71 -2.72", "C -1.09 -2.85 -2.74", "C -1.09 2.85 -2.74", "C -3.55 1.43 -2.74", "C -3.55 -1.42 -2.74", "C 1.38 2.85 -2.83", "C 1.38 -2.85 -2.83"]}}, "lone_adatom": {"binding_against_the_free_atom_eV": {"r²SCAN+rVV10": 1.4, "PBEsol": 2.33, "rev-vdW-DF2": 1.83}, "in_r²SCAN+rVV10": {"each_atom's_nearest_in_the_slab_ang": ["C 2.25, C 2.25, C 2.25, C 2.25, C 2.25, C 2.25"], "heights_over_the_clean_slab's_highest_atom_but_H_ang": [1.74], "largest_move_of_a_slab_atom_but_H_ang": 0.02, "bader_charge_e": 0.46, "atoms'_Hirshfeld_moments_muB": [1.7], "moment_of_the_cell_muB": 2.0, "work_function_eV": 3.71}}, "free_atom's_unpaired_electrons": {"r²SCAN+rVV10": 4.0, "PBEsol": 4.0, "rev-vdW-DF2": 4.0}, "bulk_metal_cohesive_energy_eV": {"r²SCAN+rVV10": 6.67, "PBEsol": 7.77, "rev-vdW-DF2": 7.16}, "clean_slab_in_r²SCAN+rVV10": {"work_function_eV": 4.27}, "other_runs": "Those of the lone adatom, the clean slab and the other references are in this pair's record of two atoms, and each smaller cluster's in its own.", "notes_on_the_results": {"doubts": ["The program questioned the state or energy of the flat cluster in PBEsol (unconfirmed_state) and the flat cluster in rev-vdW-DF2 (unconfirmed_state)."]}, "run_times": ["relaxations with a learned potential, and not DFT, 5 runs (55 atoms): 1 to 12 s each on one shared H100.", "search for a cluster's structures on the learned potential PET-MAD-S v1.6.0 (55 atoms): 524 s on 8 vCPUs (AMD EPYC).", "search for a cluster's structures on the learned potential PET-OMat-S v1.0.0 (55 atoms): 145 s on 8 vCPUs (Intel Xeon).", "r²SCAN+rVV10 points of a first look at a cluster, in the DFT code, 11 runs (55 atoms): 162 to 312 s each on 8 vCPUs (AMD EPYC).", "r²SCAN+rVV10 points of a first look at a cluster (first steps chosen on PET-MAD-S v1.6.0, corrected to them), in the DFT code, 5 runs (55 atoms): 171 to 252 s each on 8 vCPUs (AMD EPYC).", "r²SCAN+rVV10 points of a first look at a cluster (first steps chosen on PET-OMat-S v1.0.0, corrected to them), in the DFT code, 6 runs (55 atoms): 149 to 283 s each on 8 vCPUs (AMD EPYC).", "r²SCAN+rVV10 points that relax a cluster, in the DFT code, 5 runs (55 atoms): 105 to 199 s each on 8 vCPUs (AMD EPYC).", "r²SCAN+rVV10 points that relax a cluster (first steps chosen on PET-MAD-S v1.6.0, corrected to them), in the DFT code (55 atoms): 286 s on 8 vCPUs (AMD EPYC).", "r²SCAN+rVV10 points that relax a cluster (first steps chosen on PET-OMat-S v1.0.0, corrected to them), in the DFT code (55 atoms): 96 s on 8 vCPUs (AMD EPYC).", "r²SCAN+rVV10 points that relax a cluster, with the search for lower states, in the DFT code, 2 runs (55 atoms): 423 to 776 s each on 16 vCPUs (AMD EPYC).", "r²SCAN+rVV10 points that relax a cluster, with the search for lower states (first steps chosen on PET-OMat-S v1.0.0, corrected to them), in the DFT code (55 atoms): 499 s on 16 vCPUs (AMD EPYC).", "PBEsol points that relax a cluster, with the search for lower states, in the DFT code, 2 runs (55 atoms): 283 to 490 s each on 16 vCPUs (AMD EPYC).", "rev-vdW-DF2 points that relax a cluster, with the search for lower states, in the DFT code, 2 runs (55 atoms): 368 to 602 s each on 16 vCPUs (AMD EPYC).", "r²SCAN+rVV10 single points of a cluster lifted off its slab, with the search for lower states, in the DFT code, 2 runs (5 atoms): 411 to 582 s each on 8 vCPUs (AMD EPYC)."]}